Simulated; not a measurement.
{"formula": "Y6Ni2Ge", "space_group": "Immm", "property": "Bader charges", "method": {"name": "r²SCAN, with Bader's analysis of the density", "program": "our DFT code", "known_error": "In our tests on over 100 crystals, our DFT code's and VASP's mean charges of an element differed by 0.01 e in the median, and by about 0.3 e at most, in perchlorates, where our DFT code's match a calculation with all the electrons."}, "notes": ["Sites are numbered by element in the order of the structure's list, and are given only where an element's atoms differ by 0.05 e or more.", "A Bader charge is not an oxidation state: in a salt it's usually smaller, and in an alloy it also counts how the atoms share the space.", "Our own script averages the atoms' charges, and gives any maximum of the density on a bond between two like atoms of a non-metal or metalloid to those atoms.", "Electrons between the atoms, as in an electride, count as an atom's unless the density has a maximum there."], "caution": "The crystal's structure or ground state is in some doubt; see the notes after the results.", "values": {"mean_charges_e": {"Y": 1.1, "Ni": -2.1, "Ge": -2.37}, "charges_of_unlike_sites_e": {"Y1": 0.8, "Y2": 1.23, "Y3": 1.26, "Ge1": -2.4, "Ge2": -2.35}, "mean_basin_volumes_Å3": {"Y": 21.5, "Ni": 27.2, "Ge": 39.5}}, "structure": {"cell": {"a": 9.267, "b": 9.698, "c": 9.922}, "sites": [["Y", "8l", 0, 0.3058, 0.2325], ["Y", "8m", 0.1891, 0, 0.1712], ["Y", "8n", 0.2835, 0.3217, 0], ["Ni", "4g", 0, 0.1545, 0], ["Ni", "4i", 0, 0, 0.3804], ["Ge", "2b", 0, 0.5, 0.5], ["Ge", "2d", 0.5, 0, 0.5]], "relaxed_in": "r²SCAN", "starting_structure": "a guess, made by putting other elements into a known structure and scaling its cell"}, "ground_state": {"method": "r²SCAN", "program": "our DFT code", "energy_above_hull_meV_per_atom": 65, "magnetic_order": "ferromagnetic", "kind_of_order_is_decided_in_this_method": false}, "notes_on_the_results": {"notes": ["The remaining notes are on the crystal's structure and ground state.", "The magnetic order is undecided, since the lowest states are too close to rank with confidence. DFT often gives a metal weak moments that the real one lacks, so this one's may not be real."]}, "run_times": {"this_property": ["Our DFT code, r²SCAN single point with Bader charges (18 atoms, 6×6×6 k-mesh, spin-polarised): 3.5 min on 16 vCPUs (Intel Xeon)."]}}